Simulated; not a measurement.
{"series": "Wet etching of Si(OH)₃–NH₂ by H₃PO₄", "what_changes": "the number of explicit waters", "about": "These values are gathered from the members' own records, and the series may have further members that aren't given here. A pair of members is compared in the methods that have both. The methods disagree on it if two put it in opposite orders, each by more than any stated margin, and it's otherwise too close to tell if one is within that margin. Signs are counted likewise. A percentage is null where the mean size is within the margin. Agreement between methods doesn't show that they're right.", "quantities": [{"quantity": "the free-energy barrier at 25 °C, in kJ/mol, as the largest rise from the separate reactants, their complex or an intermediate", "methods_and_checks": ["Each cluster is a free molecule, whose name gives the bond that breaks after a dash, or as atoms 1 and 2 of its SMILES, and one step's rate isn't a film's etch rate. The functionals' values are def2-TZVPD single points by PySCF 2.15.1, in SMD water unless another continuum is named, on B3LYP-D4's structures, which a learned potential proposed, and with B3LYP-D4's vibrations. Any CCSD(T) is Psi4 1.11's DLPNO, with MP2's correction to the basis limit and ωB97M-V's solvation. The separate reactants are the cluster alone, and the etchant with its waters, each at 1 mol/L but for water, which is pure. Every method's barrier is along the path whose top is the lowest found by ωB97M-V, though it may start from a minimum beside that path, and every method's highest free energy is on that same path, which needn't be the lowest by the other methods. These calculations missed their check against measurements. ωB97M-V's barriers are 13 kJ/mol (17%) off on average for molecules in water, and order 49 of 53 clearly different pairs rightly, but its differences are about as far off as the measured ones are large. Against films' etch rates it's 27 kJ/mol (30%) off for Si, Ge and their compounds, and 44 (54%) too low for metals' oxides. It orders only 24 of 35 clear pairs of films rightly, and wrongly makes nitride faster than silica in dilute HF, and Ge slower than Si in H₂O₂."], "members": [{"member": "no further water molecules", "note": "Associative.", "ωB97M-V": 21.8, "PBE0-D3(BJ)": 24.3, "r²SCAN-D4": 23.6, "LC-ωPBE-D3(BJ)": 28.3, "CCSD(T)": 22.6, "ωB97M-V in C-PCM": 14.7}, {"member": "1 further water molecule", "note": "Associative.", "ωB97M-V": 25.8, "PBE0-D3(BJ)": 25.3, "r²SCAN-D4": 25.2, "LC-ωPBE-D3(BJ)": 29.8, "CCSD(T)": 26.5, "ωB97M-V in C-PCM": 17.7}, {"member": "2 further water molecules", "note": "Associative.", "ωB97M-V": 29.2, "PBE0-D3(BJ)": 27.2, "r²SCAN-D4": 27.1, "LC-ωPBE-D3(BJ)": 31.6, "ωB97M-V in C-PCM": 25.1}, {"member": "3 further water molecules", "note": "Associative.", "ωB97M-V": 26.3, "PBE0-D3(BJ)": 27.2, "r²SCAN-D4": 25.5, "LC-ωPBE-D3(BJ)": 32.2, "CCSD(T)": 28.9, "ωB97M-V in C-PCM": 20.9}, {"member": "4 further water molecules", "note": "Associative.", "ωB97M-V": 21.3, "PBE0-D3(BJ)": 23.6, "r²SCAN-D4": 21.5, "LC-ωPBE-D3(BJ)": 27.4, "ωB97M-V in C-PCM": 12.5}, {"member": "6 further water molecules", "note": "Associative. Its record lists a doubt.", "ωB97M-V": 26.8, "PBE0-D3(BJ)": 28.6, "r²SCAN-D4": 29.2, "LC-ωPBE-D3(BJ)": 33.6, "ωB97M-V in C-PCM": 22.7}], "agreement": {"margin": 4.0, "all methods": {"on_each_member's_sign": {"agree": 6, "disagree": 0}, "on_each_pair's_order": {"agree": 2, "disagree": 0, "too_close_to_tell": 13}}, "PBE0-D3(BJ) against ωB97M-V": {"on_each_member's_sign": {"agree": 6, "disagree": 0}, "on_each_pair's_order": {"agree": 2, "disagree": 0, "too_close_to_tell": 13}, "mean_difference": 0.833, "mean_absolute_difference_as_percent_of_the_mean_size": 6.6, "mean_absolute_difference_in_changes_between_members_as_percent_of_their_mean_size": null}, "r²SCAN-D4 against ωB97M-V": {"on_each_member's_sign": {"agree": 6, "disagree": 0}, "on_each_pair's_order": {"agree": 3, "disagree": 0, "too_close_to_tell": 12}, "mean_difference": 0.15, "mean_absolute_difference_as_percent_of_the_mean_size": 5.2, "mean_absolute_difference_in_changes_between_members_as_percent_of_their_mean_size": null}, "LC-ωPBE-D3(BJ) against ωB97M-V": {"on_each_member's_sign": {"agree": 6, "disagree": 0}, "on_each_pair's_order": {"agree": 4, "disagree": 0, "too_close_to_tell": 11}, "mean_difference": 5.28, "mean_absolute_difference_as_percent_of_the_mean_size": 21.0, "mean_absolute_difference_in_changes_between_members_as_percent_of_their_mean_size": null}, "ωB97M-V in C-PCM against ωB97M-V": {"on_each_member's_sign": {"agree": 6, "disagree": 0}, "on_each_pair's_order": {"agree": 7, "disagree": 0, "too_close_to_tell": 8}, "mean_difference": -6.27, "mean_absolute_difference_as_percent_of_the_mean_size": 24.9, "mean_absolute_difference_in_changes_between_members_as_percent_of_their_mean_size": null}, "CCSD(T) against ωB97M-V": {"on_each_member's_sign": {"agree": 3, "disagree": 0}, "on_each_pair's_order": {"agree": 1, "disagree": 0, "too_close_to_tell": 2}, "mean_difference": 1.37, "mean_absolute_difference_as_percent_of_the_mean_size": 5.5, "mean_absolute_difference_in_changes_between_members_as_percent_of_their_mean_size": null}}}, {"quantity": "the path's highest free energy above the separate reactants at 25 °C, in kJ/mol", "methods_and_checks": ["Each cluster is a free molecule, whose name gives the bond that breaks after a dash, or as atoms 1 and 2 of its SMILES, and one step's rate isn't a film's etch rate. The functionals' values are def2-TZVPD single points by PySCF 2.15.1, in SMD water unless another continuum is named, on B3LYP-D4's structures, which a learned potential proposed, and with B3LYP-D4's vibrations. Any CCSD(T) is Psi4 1.11's DLPNO, with MP2's correction to the basis limit and ωB97M-V's solvation. The separate reactants are the cluster alone, and the etchant with its waters, each at 1 mol/L but for water, which is pure. Every method's barrier is along the path whose top is the lowest found by ωB97M-V, though it may start from a minimum beside that path, and every method's highest free energy is on that same path, which needn't be the lowest by the other methods. These calculations missed their check against measurements. ωB97M-V's barriers are 13 kJ/mol (17%) off on average for molecules in water, and order 49 of 53 clearly different pairs rightly, but its differences are about as far off as the measured ones are large. Against films' etch rates it's 27 kJ/mol (30%) off for Si, Ge and their compounds, and 44 (54%) too low for metals' oxides. It orders only 24 of 35 clear pairs of films rightly, and wrongly makes nitride faster than silica in dilute HF, and Ge slower than Si in H₂O₂."], "members": [{"member": "no further water molecules", "ωB97M-V": -6.9, "PBE0-D3(BJ)": -13.1, "r²SCAN-D4": -16.8, "LC-ωPBE-D3(BJ)": -9.7, "CCSD(T)": -4.3, "ωB97M-V in C-PCM": -3.7}, {"member": "1 further water molecule", "ωB97M-V": -5.5, "PBE0-D3(BJ)": -9.1, "r²SCAN-D4": -14.2, "LC-ωPBE-D3(BJ)": -5.2, "CCSD(T)": -2.1, "ωB97M-V in C-PCM": -1.7}, {"member": "2 further water molecules", "ωB97M-V": 1.0, "PBE0-D3(BJ)": -2.9, "r²SCAN-D4": -9.5, "LC-ωPBE-D3(BJ)": 2.2, "ωB97M-V in C-PCM": 0.2}, {"member": "3 further water molecules", "ωB97M-V": 2.6, "PBE0-D3(BJ)": -2.5, "r²SCAN-D4": -9.3, "LC-ωPBE-D3(BJ)": 3.3, "CCSD(T)": 8.4, "ωB97M-V in C-PCM": -0.5}, {"member": "4 further water molecules", "ωB97M-V": 3.0, "PBE0-D3(BJ)": -3.2, "r²SCAN-D4": -8.0, "LC-ωPBE-D3(BJ)": 2.0, "ωB97M-V in C-PCM": 1.6}, {"member": "6 further water molecules", "ωB97M-V": 4.3, "PBE0-D3(BJ)": 2.2, "r²SCAN-D4": -4.3, "LC-ωPBE-D3(BJ)": 6.2, "ωB97M-V in C-PCM": 12.1}], "agreement": {"margin": 4.0, "all methods": {"on_each_member's_sign": {"agree": 0, "disagree": 2, "too_close_to_tell": 4}, "on_each_pair's_order": {"agree": 3, "disagree": 0, "too_close_to_tell": 12}}, "PBE0-D3(BJ) against ωB97M-V": {"on_each_member's_sign": {"agree": 2, "disagree": 0, "too_close_to_tell": 4}, "on_each_pair's_order": {"agree": 8, "disagree": 0, "too_close_to_tell": 7}, "mean_difference": -4.52, "mean_absolute_difference_as_percent_of_the_mean_size": null, "mean_absolute_difference_in_changes_between_members_as_percent_of_their_mean_size": 35.5}, "r²SCAN-D4 against ωB97M-V": {"on_each_member's_sign": {"agree": 2, "disagree": 1, "too_close_to_tell": 3}, "on_each_pair's_order": {"agree": 8, "disagree": 0, "too_close_to_tell": 7}, "mean_difference": -10.1, "mean_absolute_difference_as_percent_of_the_mean_size": null, "mean_absolute_difference_in_changes_between_members_as_percent_of_their_mean_size": 28.9}, "LC-ωPBE-D3(BJ) against ωB97M-V": {"on_each_member's_sign": {"agree": 3, "disagree": 0, "too_close_to_tell": 3}, "on_each_pair's_order": {"agree": 8, "disagree": 0, "too_close_to_tell": 7}, "mean_difference": 0.05, "mean_absolute_difference_as_percent_of_the_mean_size": null, "mean_absolute_difference_in_changes_between_members_as_percent_of_their_mean_size": 36.7}, "ωB97M-V in C-PCM against ωB97M-V": {"on_each_member's_sign": {"agree": 1, "disagree": 0, "too_close_to_tell": 5}, "on_each_pair's_order": {"agree": 3, "disagree": 0, "too_close_to_tell": 12}, "mean_difference": 1.58, "mean_absolute_difference_as_percent_of_the_mean_size": null, "mean_absolute_difference_in_changes_between_members_as_percent_of_their_mean_size": 89.2}, "CCSD(T) against ωB97M-V": {"on_each_member's_sign": {"agree": 1, "disagree": 0, "too_close_to_tell": 2}, "on_each_pair's_order": {"agree": 2, "disagree": 0, "too_close_to_tell": 1}, "mean_difference": 3.93, "mean_absolute_difference_as_percent_of_the_mean_size": 78.7, "mean_absolute_difference_in_changes_between_members_as_percent_of_their_mean_size": 33.7}}}]}